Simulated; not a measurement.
{"material": "Fd-3m LaPt₂(110) on P-62m CaP(10-10)", "family": "metals on semiconductors and insulators", "design": {"substrate": "CaP", "film": "LaPt2", "fit": 1}, "method": "One abrupt interface between two stoichiometric slabs in vacuum, at 0 K, with the film strained to the substrate. Indices are on the axes of each space group's standard setting. Each crystal was relaxed beforehand in r²SCAN+rVV10 in VASP. The learned potential PET-MAD ranked its faces and endings, and with D3 chose the arrangement, and but for magnetic metals and some other magnets set the film's thinning and inner displacements and each slab's far face, which DFT holds as they are. r²SCAN+rVV10 in our DFT code (PAW, 480 eV, dipole correction) relaxed up to 6 Å on each side of the interface, and the same atoms of each slab alone, for up to three pairs of endings. The values are those of the pair with the highest work of separation less the cost of its two cuts, which is the potential's less what the bare slabs gain in DFT. Band edges are those of the unstrained bulk crystals in HSE06, plus any spin–orbit shift from r²SCAN in VASP, lined up by the atoms' potentials in each slab's middle, and followed to the interface along any field there.", "check_against_measurements": {"summary": "The barriers were compared with published measurements on 249 pairs, whatever face was measured and with a pair's two barriers related by its measured gap, and were 0.45 eV off for electrons and 0.53 for holes (root mean square), with the largest misses on wide gaps. Their differences between two substrates under one metal beat predicting none, though for electrons only narrowly without the gaps of over 5 eV, but those between two metals on one substrate didn't: they were 0.44 eV off against 0.38, though 70% of those measured at 0.2 eV or more had the right sign. The works were compared with those of 62 pairs, mostly from liquid drops on ceramics or glass and then raised by 28% (the median by which the solid metals' calculated surface energies exceed their liquids' measured surface tensions), and were 0.76 J/m² too high on average, most of all on nitrides, SiC and diamond, and their differences were worse than predicting none (1.04 against 0.54 J/m²). The dipole is unchecked. Where two metals' barriers were calculated to differ by 0.65 eV or more, the measured difference was typically a third of that, so a ranking of metals is the calculation's, and may not hold in real contacts. The 25 electron barriers that were calculated at 0.6 eV or less, with 1.5 eV or more for holes, were 0.5 eV too low on average. About a fifth of the library was added after this comparison: most of its magnets, ordered alloys and semimetals, every crystal of over 24 atoms, and those with Pr, Nd or a noble gas. Eleven electron barriers with those metals, seven of them Cr's, were then 0.77 eV off, or 0.43 without Cr on BN, which was 2.2 eV too low. Three more were stopped unfinished.", "properties": {"electron barrier": {"bar": "missed, with an error in a change of substrate of 0.63 eV, against a bar of 0.40 and 1.31 for predicting no change", "least_change_taken_as_resolved": "0.65 eV"}, "hole barrier": {"bar": "missed, with an error in a change of substrate of 0.80 eV, against a bar of 0.40 and 1.71 for predicting no change", "least_change_taken_as_resolved": "0.8 eV"}}, "failed": {"a barrier's change between two metals on one substrate": "an error of 0.44 eV, against a bar of 0.40 and 0.38 for predicting no change", "work of separation": "an error in a change of 1.04 J/m², against a bar of 0.45 and 0.54 for predicting no change"}}, "known_limit": "Against measurements of liquid metals on crystals with a gap, this method's works of separation did worse than predicting no change. They are those of ideal, clean faces, and can be many times the measured ones, above all on diamond, SiC and nitrides.", "warnings": ["Nothing tests how far the two crystals would react in time, or whether this interface could be grown. Other faces, endings or oxygen contents can give very different values."], "caution": "Some of these results are doubtful; see the notes after them.", "substrate": {"formula": "CaP", "space_group": "P-62m", "lattice_lengths_A": [7.626, 7.626, 5.704], "face": "(10-10)", "cells_in_the_ending": 1, "outer_planes_before_relaxing": "CaP₂, Ca at 0.3 Å, Ca₂P₂ at 2.4 Å", "on_the_relaxed_bare_face": "each element's outermost atom lies at a depth of 0.0 Å for Ca and 0.0 Å for P", "hse06_gap_eV": 1.03, "r2scan_rvv10_gap_without_spin_orbit_coupling_eV": 0.59, "spin_orbit_coupling_included": false, "bare_ionisation_energy_eV": 3.34, "bare_electron_affinity_eV": 2.32}, "film": {"formula": "LaPt2", "space_group": "Fd-3m", "lattice_lengths_A": [7.801, 7.801, 7.801], "face": "(110)", "cells_in_the_ending": 1, "outer_planes_before_relaxing": "Pt₂, La₂Pt₂ at 1.4 Å, Pt₂ at 2.8 Å", "on_the_relaxed_bare_face": "each element's outermost atom lies at a depth of 0.0 Å for La and 0.3 Å for Pt", "note": "The lattice lengths are the unstrained crystal's, and the bare levels the strained film's.", "bare_work_function_eV": 3.43}, "fit": "1 cell of LaPt₂(110) on 1 of CaP(10-10), with [1-10] along [0001], in 43.5 Å² and 78 atoms; the film is strained by +3.4% and −2.2% in the plane and +0.1% along its normal", "values": {"electron_barrier_eV": 0.59, "hole_barrier_eV": 0.44, "work_of_separation_J_per_m2": 2.61, "shortest_distance_across_A": 2.5, "interface_dipole_eV": 0.53}, "standard_errors": {}, "definitions": {"electron_barrier_eV": "The substrate's conduction edge less the Fermi level.", "hole_barrier_eV": "The Fermi level less the substrate's valence edge.", "work_of_separation_J_per_m2": "The energy to part the interface into two relaxed slabs, with the film still strained.", "shortest_distance_across_A": "The shortest distance between an atom of the substrate and one of the film.", "interface_dipole_eV": "How far joining raises the film's levels against the substrate's, from where a common vacuum level puts them."}, "search": ["the learned potential PET-MAD, with D3's dispersion, relaxed 32 placings of 3 pairs of endings, and has a work of separation of 2.75 J/m² for this one", "CaP ends, before relaxing and in one cell of its face, in CaP₂, Ca at 0.3 Å, Ca₂P₂ at 2.4 Å", "LaPt₂ ends, before relaxing and in one cell of its face, in Pt₂, La₂Pt₂ at 1.4 Å, Pt₂ at 2.8 Å"], "other_endings": ["in the same DFT with LaPt₂ ending in La₂Pt₂, Pt₂ at 1.4 Å, La₂Pt₂ at 2.8 Å, which ranks 0.14 J/m² behind: electron barrier 0.52 eV, hole barrier 0.51 eV, dipole −0.07 eV and work of separation 2.50 J/m², with a bare work function of 2.76 eV for LaPt₂ and La–P nearest across (its joined cell's furthest atom, of Pt, moved 0.25 Å; less sure, for a field in a slab and states deep in a bare slab's gap)", "in the same DFT with LaPt₂ ending in Pt, La₂Pt₂ at 1.4 Å, Pt₂ at 2.8 Å (the cut goes through a plane of Pt₂, and leaves it partly filled, with Pt), which ranks 0.48 J/m² behind: electron barrier 0.40 eV, hole barrier 0.62 eV, dipole +1.06 eV and work of separation 2.11 J/m², with a bare work function of 3.78 eV for LaPt₂ and Pt–P nearest across (its joined cell's furthest atom, of Ca, moved 0.33 Å; less sure, for states deep in a bare slab's gap)"], "bonding": "shortest distance across 2.50 Å (Pt–P, the film's atom first); contacts within 1.17 times their covalent radii and 0.7 Å of both atoms' shortest: Pt–P 9.2 per nm² at 2.50 Å, Pt–Ca 9.2 per nm² at 3.05–3.18 Å, La–P 9.2 per nm² at 3.08–3.13 Å, La–Ca 4.6 per nm² at 3.25–3.36 Å", "structure": {"cell_A": [[5.704, 0.0, 0.0], [0.0, 7.626, 0.0], [0.0, 0.0, 51.2]], "symbols": "Ca P P Ca Ca Ca P P Ca P P Ca Ca P P Ca Ca Ca P P Ca P P Ca Ca P P Ca Ca Ca P P Ca P P Ca Ca P P Ca Ca Ca P P Ca P P Ca La La Pt Pt Pt Pt La La Pt Pt Pt Pt La La Pt Pt Pt Pt La La Pt Pt Pt Pt La La Pt Pt Pt Pt", "substrate_atoms": 48, "positions_from_the_learned_potential_A": [[2.85, 5.47, 6.66], [4.59, 7.57, 6.7], [1.1, 7.57, 6.7], [0.0, 2.43, 6.94], [5.7, 6.14, 8.9], [2.85, 1.05, 8.83], [3.98, 3.79, 8.78], [1.73, 3.79, 8.78], [0.0, 2.62, 10.89], [4.56, 0.0, 11.04], [1.15, 0.0, 11.04], [2.85, 5.18, 11.2], [2.85, 1.36, 13.09], [4.56, 3.81, 13.25], [1.15, 3.81, 13.25], [0.0, 6.45, 13.41], [0.0, 2.35, 15.45], [2.85, 4.9, 15.45], [3.97, 7.63, 15.45], [1.73, 7.63, 15.45], [0.0, 6.45, 17.48], [4.56, 3.81, 17.65], [1.15, 3.81, 17.65], [2.85, 1.36, 17.81], [2.85, 5.18, 19.69], [4.56, 7.63, 19.85], [1.15, 7.63, 19.85], [0.0, 2.64, 20.02], [0.0, 6.16, 22.05], [2.85, 1.09, 22.05], [3.97, 3.81, 22.05], [1.73, 3.81, 22.05], [0.0, 2.64, 24.09], [4.56, 0.0, 24.25], [1.15, 0.0, 24.25], [2.85, 5.18, 24.41], [2.85, 1.38, 26.24], [4.55, 3.79, 26.49], [1.15, 3.79, 26.49], [5.7, 6.41, 26.55], [5.7, 2.39, 28.76], [2.85, 4.93, 28.63], [3.98, 7.6, 28.51], [1.72, 7.61, 28.51], [5.7, 6.59, 30.64], [4.29, 3.83, 30.96], [1.42, 3.81, 30.97], [2.85, 1.07, 30.83], [2.84, 2.7, 44.53], [5.7, 4.94, 44.54], [1.42, 0.01, 44.06], [4.28, 7.62, 44.06], [5.69, 2.2, 43.41], [2.84, 5.44, 43.41], [5.7, 6.66, 41.61], [2.85, 0.96, 41.61], [4.27, 3.82, 41.75], [1.42, 3.81, 41.76], [2.84, 5.7, 40.35], [5.7, 1.93, 40.35], [2.84, 2.88, 38.97], [5.69, 4.75, 38.97], [1.41, 0.0, 38.97], [4.27, 7.62, 38.97], [5.69, 1.91, 37.59], [2.84, 5.72, 37.6], [5.68, 6.73, 36.24], [2.82, 0.9, 36.23], [4.26, 3.81, 36.21], [1.41, 3.82, 36.2], [2.85, 5.8, 34.87], [5.7, 1.83, 34.86], [2.85, 2.82, 33.58], [5.7, 4.87, 33.53], [1.41, 7.62, 33.32], [4.27, 7.63, 33.32], [5.69, 2.12, 32.07], [2.84, 5.48, 32.09]], "relaxed_positions_A": [[2.85, 5.47, 6.66], [4.59, 7.57, 6.7], [1.1, 7.57, 6.7], [0.0, 2.43, 6.94], [5.7, 6.14, 8.9], [2.85, 1.05, 8.83], [3.98, 3.79, 8.78], [1.73, 3.79, 8.78], [0.0, 2.62, 10.89], [4.56, 0.0, 11.04], [1.15, 0.0, 11.04], [2.85, 5.18, 11.2], [2.85, 1.36, 13.09], [4.56, 3.81, 13.25], [1.15, 3.81, 13.25], [0.0, 6.45, 13.41], [0.0, 2.35, 15.45], [2.85, 4.9, 15.45], [3.97, 7.63, 15.45], [1.73, 7.63, 15.45], [0.0, 6.45, 17.48], [4.56, 3.81, 17.65], [1.15, 3.81, 17.65], [2.85, 1.36, 17.81], [2.85, 5.18, 19.69], [4.56, 7.63, 19.85], [1.15, 7.63, 19.85], [0.0, 2.64, 20.02], [0.0, 6.16, 22.05], [2.85, 1.09, 22.05], [3.97, 3.81, 22.05], [1.73, 3.81, 22.05], [0.0, 2.64, 24.09], [4.56, 0.0, 24.25], [1.15, 0.0, 24.25], [2.85, 5.18, 24.41], [2.85, 1.38, 26.26], [4.55, 3.79, 26.48], [1.15, 3.79, 26.48], [5.7, 6.42, 26.58], [5.7, 2.4, 28.78], [2.85, 4.92, 28.66], [3.98, 7.6, 28.53], [1.72, 7.6, 28.53], [5.7, 6.59, 30.68], [4.3, 3.83, 30.99], [1.4, 3.82, 30.99], [2.85, 1.09, 30.86], [2.84, 2.7, 44.51], [5.7, 4.95, 44.52], [1.42, 0.01, 44.05], [4.28, 7.63, 44.04], [5.7, 2.2, 43.39], [2.85, 5.44, 43.4], [5.7, 6.67, 41.6], [2.85, 0.96, 41.6], [4.27, 3.82, 41.74], [1.43, 3.82, 41.74], [2.85, 5.7, 40.34], [5.7, 1.94, 40.34], [2.85, 2.88, 38.95], [5.69, 4.75, 38.96], [1.41, 0.01, 38.95], [4.28, 7.63, 38.95], [5.7, 1.92, 37.58], [2.84, 5.72, 37.58], [5.69, 6.72, 36.23], [2.84, 0.92, 36.23], [4.27, 3.82, 36.22], [1.41, 3.82, 36.22], [2.84, 5.81, 34.86], [5.7, 1.84, 34.85], [2.85, 2.84, 33.59], [5.7, 4.84, 33.54], [1.42, 7.63, 33.32], [4.28, 7.63, 33.32], [5.7, 2.07, 32.08], [2.84, 5.54, 32.09]], "largest_force_eV_per_A": 0.02}, "notes_on_the_results": {"warnings": ["The slab of CaP carries a field, by which its levels are put 0.22 eV higher at the interface than in its middle. The values are less sure for that.", "Alone, the slab of CaP has states deep in its gap, as a face that isn't fully reconstructed does. Its bare levels, the dipole and the work may therefore be far from a real surface's, and so may the line-up where the crystals hardly bond.", "Alone, the slab of LaPt₂ has rearranged, moving an atom of La by 1.6 Å. Its bare levels are that slab's, and the work is measured against it."]}, "run_times": ["structure search with the learned potential PET-MAD and D3 (78 atoms): 184 s on 16 vCPUs (AMD EPYC).", "r²SCAN+rVV10 potentials and edges of a bulk crystal in our DFT code (12 atoms): 6 s on 16 vCPUs (AMD EPYC).", "HSE06 band edges of a bulk crystal in our DFT code (12 atoms): 13 s on 16 vCPUs (AMD EPYC).", "r²SCAN+rVV10 relaxation of a slab in our DFT code, 6 runs (30 to 78 atoms): 70 to 490 s each on 16 vCPUs (AMD EPYC, Intel Xeon).", "r²SCAN+rVV10 single point of a slab in our DFT code, 6 runs (30 to 78 atoms): 37 to 444 s each on 16 vCPUs (AMD EPYC, Intel Xeon).", "r²SCAN+rVV10 relaxation of a slab in our DFT code (30 atoms): 199 s on 16 vCPUs (Intel Xeon).", "r²SCAN+rVV10 single point of a slab in our DFT code (30 atoms): 127 s on 16 vCPUs (AMD EPYC)."]}